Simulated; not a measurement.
{"material": "P4/nmm BiOI(001) on P6₃/mmc MoSe₂(0001)", "family": "junctions of semiconductors and insulators", "design": {"substrate": "MoSe2", "film": "BiOI", "fit": 1}, "method": "One abrupt interface between two stoichiometric slabs in vacuum, at 0 K, with the film strained to the substrate. Indices are on the axes of each space group's standard setting. Each crystal was relaxed beforehand in r²SCAN+rVV10 in VASP. The learned potential PET-MAD ranked its faces and endings, and with D3 chose the arrangement, and but for magnetic metals and some other magnets set the film's thinning and inner displacements and each slab's far face, which DFT holds as they are. r²SCAN+rVV10 in our DFT code (PAW, 480 eV, dipole correction) relaxed up to 6 Å on each side of the interface, and the same atoms of each slab alone, for up to three pairs of endings. The values are those of the pair with the highest work of separation less the cost of its two cuts, which is the potential's less what the bare slabs gain in DFT. Band edges are those of the unstrained bulk crystals in HSE06, plus any spin–orbit shift, lined up by the atoms' potentials in each slab's middle, and followed to the interface along any field there. The spin–orbit shifts of BiOI are HSE06's own, on that build. They're how far the whole zone's edges move, against the mean potential, when the coupling is turned on. The spin–orbit shifts of MoSe₂ are from r²SCAN in VASP.", "check_against_measurements": {"summary": "The valence offsets were compared with published measurements on 103 pairs, whatever face was measured, and the conduction offsets on 40, many of them derived from measured gaps. They were 0.91 and 0.93 eV off (root mean square). Half of the valence offsets were within 0.38 eV, but 19 missed by over 1 eV, and the worst by 3.9 eV. Sorted afterwards, those with a face that is said to be made neutral by a partly filled plane, or with a warning of a field, did no better than predicting no change, and those with a gap of over 6 eV were about 1.2 eV off. The work and the dipole are unchecked. About a fifth of the library was added after this comparison: most of its magnets, ordered alloys and semimetals, every crystal of over 24 atoms, and those with Pr, Nd or a noble gas.", "properties": {"valence offset": {"bar": "missed, with a mean error in a change of 0.92 eV, against a bar of 0.35 and 1.76 for predicting no change", "least_change_taken_as_resolved": "0.95 eV"}, "conduction offset": {"bar": "missed, with a mean error in a change of 0.70 eV, against a bar of 0.35 and 1.42 for predicting no change", "least_change_taken_as_resolved": "0.95 eV"}}}, "warnings": ["Nothing tests how far the two crystals would react in time, or whether this interface could be grown. Other faces, endings or oxygen contents can give very different values."], "caution": "Some of these results are doubtful; see the notes after them.", "substrate": {"formula": "MoSe2", "space_group": "P6_3/mmc", "lattice_lengths_A": [3.31, 3.31, 13.126], "face": "(0001)", "cells_in_the_ending": 1, "outer_planes_before_relaxing": "Se, Mo at 1.7 Å", "on_the_relaxed_bare_face": "each element's outermost atom lies at a depth of 0.0 Å for Se and 1.7 Å for Mo", "hse06_gap_eV": 1.39, "r2scan_rvv10_gap_without_spin_orbit_coupling_eV": 1.0, "spin_orbit_coupling_included": true, "bare_ionisation_energy_eV": 5.4, "bare_electron_affinity_eV": 4.01}, "film": {"formula": "BiOI", "space_group": "P4/nmm", "lattice_lengths_A": [3.995, 3.995, 9.234], "face": "(001)", "cells_in_the_ending": 1, "outer_planes_before_relaxing": "I, Bi at 1.8 Å", "on_the_relaxed_bare_face": "each element's outermost atom lies at a depth of 0.0 Å for I, 1.9 Å for Bi and 3.1 Å for O", "note": "The lattice lengths are the unstrained crystal's, and the bare levels the strained film's.", "hse06_gap_eV": 1.89, "r2scan_rvv10_gap_without_spin_orbit_coupling_eV": 1.91, "spin_orbit_coupling_included": true, "bare_ionisation_energy_eV": 6.86, "bare_electron_affinity_eV": 4.97}, "fit": "3 cells of BiOI(001) on 5 of MoSe₂(0001), with [110] along [1-100], in 47.4 Å² and 96 atoms; the film is strained by +1.5% and −2.4% in the plane and +1.4% along its normal", "values": {"valence_offset_eV": -1.49, "conduction_offset_eV": -0.99, "work_of_separation_J_per_m2": 0.26, "shortest_distance_across_A": 3.83, "interface_dipole_eV": -0.03, "alignment": "staggered (type II), with the lower conduction edge in BiOI and the higher valence edge in MoSe₂"}, "standard_errors": {}, "definitions": {"valence_offset_eV": "The film's valence edge less the substrate's.", "conduction_offset_eV": "The film's conduction edge less the substrate's.", "work_of_separation_J_per_m2": "The energy to part the interface into two relaxed slabs, with the film still strained.", "shortest_distance_across_A": "The shortest distance between an atom of the substrate and one of the film.", "interface_dipole_eV": "How far joining raises the film's levels against the substrate's, from where a common vacuum level puts them."}, "search": ["the learned potential PET-MAD, with D3's dispersion, relaxed 32 placings, and has a work of separation of 0.31 J/m² for this one", "MoSe₂ ends, before relaxing and in one cell of its face, in Se, Mo at 1.7 Å", "BiOI ends, before relaxing and in one cell of its face, in I, Bi at 1.8 Å"], "other_endings": [], "bonding": "shortest distance across 3.83 Å (I–Se, the film's atom first); contacts within 1.17 times their covalent radii and 0.7 Å of both atoms' shortest: none", "structure": {"cell_A": [[0.0, 5.733, 0.0], [-8.275, -2.867, 0.0], [0.0, 0.0, 56.0]], "symbols": "Se Mo Se Se Mo Se Se Mo Se Se Mo Se Se Mo Se Se Mo Se Se Mo Se Se Mo Se Se Mo Se Se Mo Se Se Mo Se Se Mo Se Se Mo Se Se Mo Se Se Mo Se Se Mo Se Se Mo Se Se Mo Se Se Mo Se Se Mo Se I Bi O O Bi I I Bi O O Bi I I Bi O O Bi I I Bi O O Bi I I Bi O O Bi I I Bi O O Bi I", "substrate_atoms": 60, "positions_from_the_learned_potential_A": [[-4.96, 0.96, 6.94], [-6.62, 1.91, 8.6], [-4.96, 0.95, 10.25], [-6.62, 1.91, 13.53], [-4.96, 0.96, 15.19], [-6.62, 1.91, 16.85], [-4.96, 0.96, 20.1], [-6.62, 1.91, 21.76], [-4.96, 0.96, 23.41], [-6.61, 1.91, 26.7], [-4.96, 0.95, 28.35], [-6.61, 1.91, 30.0], [-1.65, 0.96, 6.94], [-3.31, 1.91, 8.6], [-1.65, 0.95, 10.25], [-3.31, 1.91, 13.53], [-1.66, 0.96, 15.19], [-3.31, 1.91, 16.85], [-1.66, 0.96, 20.1], [-3.31, 1.91, 21.76], [-1.66, 0.96, 23.41], [-3.31, 1.92, 26.7], [-1.65, 0.96, 28.35], [-3.3, 1.92, 30.0], [-3.31, 3.82, 6.94], [-4.96, -0.96, 8.6], [-3.31, 3.82, 10.25], [-4.96, -0.96, 13.53], [-3.31, 3.82, 15.19], [-4.96, -0.96, 16.85], [-3.31, 3.82, 20.1], [-4.96, -0.96, 21.76], [-3.31, 3.82, 23.41], [-4.96, -0.95, 26.7], [-3.3, 3.83, 28.35], [-4.96, -0.96, 30.0], [-6.62, -1.91, 6.94], [-8.27, -0.96, 8.6], [-6.62, -1.91, 10.25], [0.0, 1.91, 13.53], [-6.62, -1.91, 15.19], [0.0, 1.91, 16.85], [-6.62, -1.91, 20.1], [0.0, 1.91, 21.76], [-6.62, -1.91, 23.41], [-8.27, -0.95, 26.7], [-6.62, -1.91, 28.35], [-8.27, -0.95, 30.0], [-8.27, 0.96, 6.94], [-1.65, 4.78, 8.6], [-8.27, 0.95, 10.25], [-1.66, 4.78, 13.53], [0.0, 3.82, 15.19], [-1.66, 4.78, 16.85], [0.0, 3.82, 20.1], [-1.66, 4.78, 21.76], [0.0, 3.82, 23.41], [-1.65, 4.78, 26.7], [-8.27, 0.96, 28.35], [-1.65, 4.79, 30.0], [-1.51, 0.45, 49.06], [-7.03, -2.41, 47.18], [-0.13, 4.76, 45.96], [-0.13, 1.89, 45.96], [-1.51, 0.46, 44.73], [-7.02, -2.41, 42.88], [-1.51, 0.45, 39.68], [-7.02, -2.4, 37.82], [-0.13, 4.76, 36.59], [-0.13, 1.89, 36.59], [-1.51, 0.46, 35.38], [-7.02, -2.4, 33.5], [-7.03, 0.45, 49.06], [-4.27, 0.46, 47.18], [-5.65, -0.98, 45.96], [-5.65, 1.89, 45.96], [-7.03, 0.46, 44.73], [-4.27, 0.46, 42.88], [-7.03, 0.45, 39.68], [-4.27, 0.46, 37.82], [-5.65, -0.97, 36.59], [-5.64, 1.89, 36.59], [-7.02, 0.46, 35.38], [-4.26, 0.46, 33.5], [-4.27, 3.32, 49.06], [-1.51, 3.33, 47.18], [-2.89, 1.89, 45.96], [-2.89, -0.98, 45.96], [-4.27, 3.33, 44.73], [-1.51, 3.33, 42.88], [-4.27, 3.32, 39.68], [-1.51, 3.33, 37.82], [-2.89, 1.89, 36.59], [-2.89, -0.98, 36.59], [-4.26, 3.33, 35.38], [-1.5, 3.3, 33.5]], "relaxed_positions_A": [[-4.96, 0.96, 6.94], [-6.62, 1.91, 8.6], [-4.96, 0.95, 10.25], [-6.62, 1.91, 13.53], [-4.96, 0.96, 15.19], [-6.62, 1.91, 16.85], [-4.96, 0.96, 20.1], [-6.62, 1.91, 21.76], [-4.96, 0.96, 23.41], [-6.62, 1.91, 26.67], [-4.96, 0.95, 28.33], [-6.62, 1.9, 29.98], [-1.65, 0.96, 6.94], [-3.31, 1.91, 8.6], [-1.65, 0.95, 10.25], [-3.31, 1.91, 13.53], [-1.66, 0.96, 15.19], [-3.31, 1.91, 16.85], [-1.66, 0.96, 20.1], [-3.31, 1.91, 21.76], [-1.66, 0.96, 23.41], [-3.31, 1.91, 26.67], [-1.65, 0.96, 28.33], [-3.31, 1.92, 29.98], [-3.31, 3.82, 6.94], [-4.96, -0.96, 8.6], [-3.31, 3.82, 10.25], [-4.96, -0.96, 13.53], [-3.31, 3.82, 15.19], [-4.96, -0.96, 16.85], [-3.31, 3.82, 20.1], [-4.96, -0.96, 21.76], [-3.31, 3.82, 23.41], [-4.96, -0.96, 26.67], [-3.31, 3.82, 28.33], [-4.96, -0.96, 29.99], [-6.62, -1.91, 6.94], [-8.27, -0.96, 8.6], [-6.62, -1.91, 10.25], [0.0, 1.91, 13.53], [-6.62, -1.91, 15.19], [0.0, 1.91, 16.85], [-6.62, -1.91, 20.1], [0.0, 1.91, 21.76], [-6.62, -1.91, 23.41], [-8.27, -0.95, 26.67], [-6.62, -1.91, 28.33], [-8.27, -0.95, 29.99], [-8.27, 0.96, 6.94], [-1.65, 4.78, 8.6], [-8.27, 0.95, 10.25], [-1.66, 4.78, 13.53], [0.0, 3.82, 15.19], [-1.66, 4.78, 16.85], [0.0, 3.82, 20.1], [-1.66, 4.78, 21.76], [0.0, 3.82, 23.41], [-1.65, 4.78, 26.67], [-8.27, 0.96, 28.33], [-1.65, 4.79, 29.98], [-1.51, 0.45, 49.05], [-7.03, -2.4, 47.18], [-0.13, 4.76, 45.95], [-0.13, 1.89, 45.95], [-1.51, 0.46, 44.73], [-7.02, -2.41, 42.87], [-1.51, 0.45, 39.67], [-7.02, -2.4, 37.82], [-0.13, 4.76, 36.6], [-0.13, 1.89, 36.6], [-1.51, 0.46, 35.37], [-7.02, -2.39, 33.52], [-7.02, 0.45, 49.05], [-4.27, 0.46, 47.18], [-5.65, -0.98, 45.95], [-5.65, 1.89, 45.95], [-7.03, 0.46, 44.73], [-4.27, 0.46, 42.87], [-7.02, 0.45, 39.67], [-4.26, 0.46, 37.82], [-5.65, -0.97, 36.6], [-5.64, 1.9, 36.6], [-7.02, 0.46, 35.37], [-4.27, 0.47, 33.51], [-4.27, 3.32, 49.05], [-1.51, 3.33, 47.18], [-2.89, 1.89, 45.95], [-2.89, -0.97, 45.95], [-4.27, 3.33, 44.73], [-1.51, 3.33, 42.87], [-4.27, 3.32, 39.67], [-1.51, 3.33, 37.82], [-2.89, 1.89, 36.6], [-2.89, -0.97, 36.6], [-4.26, 3.33, 35.37], [-1.51, 3.31, 33.51]], "largest_force_eV_per_A": 0.042}, "notes_on_the_results": {"warnings": ["The comparison with measurements had no search of the whole zone, and took every spin–orbit shift from r²SCAN, so it doesn't test how the edges of BiOI are found here."]}, "run_times": ["structure search with the learned potential PET-MAD and D3 (96 atoms): 162 s on 16 vCPUs (AMD EPYC).", "r²SCAN+rVV10 potentials and edges of a bulk crystal in our DFT code, 2 runs (6 atoms): 5 to 7 s each on 16 vCPUs (AMD EPYC).", "HSE06 band edges of a bulk crystal in our DFT code, 2 runs (6 atoms): 9 s each on 16 vCPUs (AMD EPYC, Intel Xeon).", "r²SCAN+rVV10 relaxation of a slab in our DFT code, 3 runs (36 to 96 atoms): 31 to 174 s each on 16 vCPUs (AMD EPYC).", "r²SCAN+rVV10 single point of a slab in our DFT code, 3 runs (36 to 96 atoms): 32 to 230 s each on 16 vCPUs (AMD EPYC).", "HSE06 band edges of MoSe₂, at listed points and over the zone, in our DFT code (6 atoms): 13 s on 16 vCPUs (AMD EPYC).", "HSE06 band edges of BiOI, at listed points and over the zone, in our DFT code (6 atoms): 17 s on 16 vCPUs (Intel Xeon).", "HSE06 band edges of BiOI over the zone, without and with spin–orbit coupling, each started from r²SCAN, in our DFT code (6 atoms): 41 s on 16 vCPUs (Intel Xeon)."]}